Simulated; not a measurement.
{"material": "Im-3m Mo(111) on R-3m SrUO₄(01-12)", "family": "metals on semiconductors and insulators", "design": {"substrate": "SrUO4", "film": "Mo", "fit": 1}, "method": "One abrupt interface between two stoichiometric slabs in vacuum, at 0 K, with the film strained to the substrate. Indices are on the axes of each space group's standard setting. Each crystal was relaxed beforehand in r²SCAN+rVV10 in VASP. The learned potential PET-MAD ranked its faces and endings, and with D3 chose the arrangement, and but for magnetic metals and some other magnets set the film's thinning and inner displacements and each slab's far face, which DFT holds as they are. r²SCAN+rVV10 in our DFT code (PAW, 480 eV, dipole correction) relaxed up to 6 Å on each side of the interface, and the same atoms of each slab alone, for up to three pairs of endings. The values are those of the pair with the highest work of separation less the cost of its two cuts, which is the potential's less what the bare slabs gain in DFT. Band edges are those of the unstrained bulk crystals in HSE06, plus any spin–orbit shift from r²SCAN in VASP, lined up by the atoms' potentials in each slab's middle, and followed to the interface along any field there.", "check_against_measurements": {"summary": "The barriers were compared with published measurements on 249 pairs, whatever face was measured and with a pair's two barriers related by its measured gap, and were 0.45 eV off for electrons and 0.53 for holes (root mean square), with the largest misses on wide gaps. Their differences between two substrates under one metal beat predicting none, though for electrons only narrowly without the gaps of over 5 eV, but those between two metals on one substrate didn't: they were 0.44 eV off against 0.38, though 70% of those measured at 0.2 eV or more had the right sign. The works were compared with those of 62 pairs, mostly from liquid drops on ceramics or glass and then raised by 28% (the median by which the solid metals' calculated surface energies exceed their liquids' measured surface tensions), and were 0.76 J/m² too high on average, most of all on nitrides, SiC and diamond, and their differences were worse than predicting none (1.04 against 0.54 J/m²). The dipole is unchecked. Where two metals' barriers were calculated to differ by 0.65 eV or more, the measured difference was typically a third of that, so a ranking of metals is the calculation's, and may not hold in real contacts. The 25 electron barriers that were calculated at 0.6 eV or less, with 1.5 eV or more for holes, were 0.5 eV too low on average. About a fifth of the library was added after this comparison: most of its magnets, ordered alloys and semimetals, every crystal of over 24 atoms, and those with Pr, Nd or a noble gas. Eleven electron barriers with those metals, seven of them Cr's, were then 0.77 eV off, or 0.43 without Cr on BN, which was 2.2 eV too low. Three more were stopped unfinished.", "properties": {"electron barrier": {"bar": "missed, with an error in a change of substrate of 0.63 eV, against a bar of 0.40 and 1.31 for predicting no change", "least_change_taken_as_resolved": "0.65 eV"}, "hole barrier": {"bar": "missed, with an error in a change of substrate of 0.80 eV, against a bar of 0.40 and 1.71 for predicting no change", "least_change_taken_as_resolved": "0.8 eV"}}, "failed": {"a barrier's change between two metals on one substrate": "an error of 0.44 eV, against a bar of 0.40 and 0.38 for predicting no change", "work of separation": "an error in a change of 1.04 J/m², against a bar of 0.45 and 0.54 for predicting no change"}}, "known_limit": "Against measurements of liquid metals on crystals with a gap, this method's works of separation did worse than predicting no change. They are those of ideal, clean faces, and can be many times the measured ones, above all on diamond, SiC and nitrides.", "warnings": ["Nothing tests how far the two crystals would react in time, or whether this interface could be grown. Other faces, endings or oxygen contents can give very different values."], "caution": "Some of these results are doubtful; see the notes after them.", "substrate": {"formula": "SrUO4", "space_group": "R-3m", "lattice_lengths_A": [3.905, 3.905, 18.553], "face": "(01-12)", "cells_in_the_ending": 1, "outer_planes_before_relaxing": "O₂, SrU at 0.9 Å, O₂ at 1.7 Å", "on_the_relaxed_bare_face": "each element's outermost atom lies at a depth of 0.0 Å for O, 0.8 Å for Sr and 1.0 Å for U", "hse06_gap_eV": 3.36, "r2scan_rvv10_gap_without_spin_orbit_coupling_eV": 2.35, "spin_orbit_coupling_included": true, "bare_ionisation_energy_eV": 6.97, "bare_electron_affinity_eV": 3.61}, "film": {"formula": "Mo", "space_group": "Im-3m", "lattice_lengths_A": [3.149, 3.149, 3.149], "face": "(111)", "cells_in_the_ending": 1, "outer_planes_before_relaxing": "Mo, Mo at 0.9 Å, Mo at 1.8 Å, Mo at 2.7 Å", "note": "The lattice lengths are the unstrained crystal's, and the bare levels the strained film's.", "bare_work_function_eV": 3.99}, "fit": "3 cells of Mo(111) on 2 of SrUO₄(01-12), with [11-2] along [20-2-1], in 51.4 Å² and 111 atoms; the film is strained by +1.2% and −1.5% in the plane and +0.2% along its normal", "values": {"electron_barrier_eV": 0.54, "hole_barrier_eV": 2.83, "work_of_separation_J_per_m2": 1.92, "shortest_distance_across_A": 1.96, "interface_dipole_eV": -0.16}, "standard_errors": {"electron_barrier_eV": 0.2, "hole_barrier_eV": 0.2, "interface_dipole_eV": 0.2}, "definitions": {"electron_barrier_eV": "The substrate's conduction edge less the Fermi level.", "hole_barrier_eV": "The Fermi level less the substrate's valence edge.", "work_of_separation_J_per_m2": "The energy to part the interface into two relaxed slabs, with the film still strained.", "shortest_distance_across_A": "The shortest distance between an atom of the substrate and one of the film.", "interface_dipole_eV": "How far joining raises the film's levels against the substrate's, from where a common vacuum level puts them.", "standard_errors": "Rough allowances for tied endings, a field in a slab, charge in r²SCAN's bands or a semimetal's gap on the k-mesh. They aren't statistical, and leave out the method's own error."}, "search": ["the learned potential PET-MAD, with D3's dispersion, relaxed 32 placings, and has a work of separation of 2.34 J/m² for this one", "SrUO₄ ends, before relaxing and in one cell of its face, in O₂, SrU at 0.9 Å, O₂ at 1.7 Å"], "other_endings": [], "bonding": "shortest distance across 1.96 Å (Mo–O, the film's atom first); contacts within 1.17 times their covalent radii and 0.7 Å of both atoms' shortest: Mo–O 9.7 per nm² at 1.96–2.14 Å, Mo–Sr 1.9 per nm² at 3.63 Å", "structure": {"cell_A": [[3.905, 6.583, 0.0], [-3.905, 6.583, 0.0], [0.0, 0.0, 43.2]], "symbols": "O O Sr U O O O O Sr U O O O O Sr U O O O O Sr U O O O O Sr U O O O O Sr U O O O O Sr U O O O O Sr U O O O O Sr U O O O O Sr U O O O O Sr U O O O O Sr U O O Mo Mo Mo Mo Mo Mo Mo Mo Mo Mo Mo Mo Mo Mo Mo Mo Mo Mo Mo Mo Mo Mo Mo Mo Mo Mo Mo Mo Mo Mo Mo Mo Mo Mo Mo Mo Mo Mo Mo", "substrate_atoms": 72, "positions_from_the_learned_potential_A": [[-1.8, 9.83, 6.56], [0.01, 12.35, 6.66], [-1.92, 7.29, 7.34], [0.0, 4.01, 7.48], [0.07, 2.14, 8.11], [1.93, 4.96, 8.34], [-0.02, 10.89, 9.73], [-1.94, 7.07, 9.9], [0.0, 1.93, 10.61], [1.95, 5.23, 10.59], [1.95, 3.39, 11.27], [-0.0, 6.09, 11.49], [1.95, 5.55, 12.88], [-0.0, 8.25, 13.1], [-1.95, 9.69, 13.77], [0.0, 6.4, 13.77], [0.0, 4.55, 14.45], [-1.95, 7.24, 14.66], [0.0, 0.13, 16.06], [-1.95, 9.41, 16.27], [-0.0, 4.27, 16.95], [-1.95, 7.56, 16.95], [1.95, 5.7, 17.63], [0.0, 1.82, 17.84], [-1.96, 7.89, 19.32], [-0.0, 10.62, 19.43], [1.95, 5.48, 20.16], [-0.01, 2.11, 20.11], [0.0, 0.27, 20.88], [-1.85, 9.6, 21.17], [-0.02, 2.46, 22.53], [1.97, 5.31, 22.78], [-3.75, 6.63, 23.39], [1.79, 3.42, 23.31], [-1.99, 8.19, 24.36], [-0.17, 4.24, 24.44], [-1.8, 3.25, 6.56], [0.01, 5.77, 6.66], [1.98, 7.29, 7.34], [0.0, 10.59, 7.48], [0.07, 8.72, 8.11], [-1.98, 4.96, 8.34], [-0.02, 4.31, 9.73], [1.96, 7.07, 9.9], [0.0, 8.51, 10.61], [-1.95, 5.23, 10.59], [-1.96, 3.39, 11.27], [0.0, 12.67, 11.49], [-1.95, 5.55, 12.88], [-0.0, 1.67, 13.1], [1.95, 9.69, 13.77], [0.0, 12.98, 13.77], [0.0, 11.13, 14.45], [1.95, 7.24, 14.66], [0.0, 6.71, 16.06], [1.95, 9.41, 16.27], [-0.0, 10.85, 16.95], [1.95, 7.56, 16.95], [-1.95, 5.7, 17.63], [0.0, 8.4, 17.84], [1.96, 7.87, 19.3], [0.0, 3.99, 19.52], [-1.94, 5.46, 20.13], [0.0, 8.75, 20.06], [0.01, 6.99, 20.98], [1.84, 9.55, 21.14], [0.01, 9.39, 23.06], [-1.88, 5.26, 22.59], [-0.01, 6.75, 23.48], [-1.9, 3.38, 23.3], [2.09, 7.86, 24.38], [0.97, 11.24, 25.01], [2.55, 6.88, 36.64], [1.25, 4.69, 35.92], [-0.04, 11.27, 35.19], [2.56, 6.88, 34.2], [1.26, 4.69, 33.3], [-0.04, 11.27, 32.41], [2.56, 6.89, 31.46], [1.26, 4.69, 30.53], [-0.04, 11.27, 29.64], [2.58, 6.86, 28.75], [1.35, 4.71, 27.79], [-0.03, 11.26, 26.76], [2.35, 7.18, 26.14], [-1.35, 9.07, 36.64], [-2.65, 6.88, 35.92], [-0.04, 6.88, 35.19], [-1.34, 9.08, 34.2], [-2.65, 6.88, 33.3], [-0.04, 6.88, 32.41], [-1.34, 9.08, 31.46], [-2.64, 6.88, 30.53], [-0.04, 6.88, 29.65], [-1.32, 9.1, 28.76], [-2.7, 6.83, 27.82], [-0.04, 6.85, 27.07], [-1.43, 8.87, 26.2], [-1.35, 4.69, 36.64], [1.25, 9.08, 35.92], [-0.04, 2.5, 35.19], [-1.34, 4.69, 34.2], [1.26, 9.08, 33.3], [-0.04, 2.5, 32.41], [-1.34, 4.69, 31.46], [1.27, 9.08, 30.53], [-0.03, 2.5, 29.63], [-1.36, 4.69, 28.74], [1.23, 9.13, 27.83], [-0.0, 2.52, 27.07], [-1.21, 4.68, 26.17]], "relaxed_positions_A": [[-1.8, 9.83, 6.56], [0.01, 12.35, 6.66], [-1.92, 7.29, 7.34], [0.0, 4.01, 7.48], [0.07, 2.14, 8.11], [1.93, 4.96, 8.34], [-0.02, 10.89, 9.73], [-1.94, 7.07, 9.9], [0.0, 1.93, 10.61], [1.95, 5.23, 10.59], [1.95, 3.39, 11.27], [0.0, 6.09, 11.49], [1.95, 5.55, 12.88], [0.0, 8.25, 13.1], [-1.95, 9.69, 13.77], [0.0, 6.4, 13.77], [0.0, 4.55, 14.45], [-1.95, 7.24, 14.66], [0.0, 0.13, 16.06], [-1.95, 9.41, 16.27], [0.0, 4.27, 16.95], [-1.95, 7.56, 16.95], [1.95, 5.7, 17.63], [0.0, 1.82, 17.84], [-1.94, 7.89, 19.29], [0.0, 10.6, 19.46], [1.94, 5.48, 20.16], [-0.02, 2.11, 20.1], [0.01, 0.28, 20.84], [-1.97, 9.65, 21.08], [0.02, 2.34, 22.52], [2.02, 5.27, 22.77], [-3.74, 6.56, 23.39], [1.76, 3.33, 23.19], [-1.92, 8.17, 24.35], [-0.17, 4.13, 24.41], [-1.8, 3.25, 6.56], [0.01, 5.77, 6.66], [1.98, 7.29, 7.34], [0.0, 10.59, 7.48], [0.07, 8.72, 8.11], [-1.98, 4.96, 8.34], [-0.02, 4.31, 9.73], [1.96, 7.07, 9.9], [0.0, 8.51, 10.61], [-1.95, 5.23, 10.59], [-1.96, 3.39, 11.27], [0.0, 12.67, 11.49], [-1.95, 5.55, 12.88], [0.0, 1.67, 13.1], [1.95, 9.69, 13.77], [0.0, 12.98, 13.77], [0.0, 11.13, 14.45], [1.95, 7.24, 14.66], [0.0, 6.71, 16.06], [1.95, 9.41, 16.27], [0.0, 10.85, 16.95], [1.95, 7.56, 16.95], [-1.95, 5.7, 17.63], [0.0, 8.4, 17.84], [1.95, 7.86, 19.26], [-0.02, 3.99, 19.47], [-1.93, 5.46, 20.14], [0.01, 8.75, 20.11], [0.02, 6.96, 20.95], [1.93, 9.54, 21.09], [-0.02, 9.27, 22.79], [-1.88, 5.22, 22.58], [0.01, 6.67, 23.44], [-1.93, 3.32, 23.31], [2.07, 7.87, 24.34], [0.92, 11.03, 24.95], [2.51, 6.87, 36.63], [1.21, 4.68, 35.91], [-0.08, 11.26, 35.18], [2.52, 6.87, 34.19], [1.21, 4.68, 33.29], [-0.08, 11.26, 32.4], [2.52, 6.88, 31.45], [1.21, 4.68, 30.54], [-0.08, 11.27, 29.65], [2.55, 6.86, 28.76], [1.32, 4.69, 27.81], [-0.05, 11.26, 26.79], [2.34, 7.13, 26.14], [-1.4, 9.06, 36.63], [-2.7, 6.87, 35.91], [-0.08, 6.87, 35.18], [-1.38, 9.07, 34.19], [-2.69, 6.87, 33.29], [-0.08, 6.87, 32.4], [-1.38, 9.07, 31.45], [-2.68, 6.88, 30.54], [-0.08, 6.87, 29.66], [-1.35, 9.09, 28.77], [-2.73, 6.82, 27.82], [-0.07, 6.84, 27.07], [-1.43, 8.87, 26.19], [-1.4, 4.68, 36.63], [1.21, 9.07, 35.91], [-0.08, 2.49, 35.18], [-1.38, 4.68, 34.19], [1.21, 9.07, 33.29], [-0.08, 2.49, 32.4], [-1.38, 4.68, 31.45], [1.23, 9.07, 30.54], [-0.07, 2.49, 29.64], [-1.41, 4.68, 28.74], [1.2, 9.11, 27.87], [-0.04, 2.5, 27.04], [-1.27, 4.65, 26.16]], "largest_force_eV_per_A": 0.057}, "notes_on_the_results": {"warnings": ["The Fermi level has reached r²SCAN's own conduction band, whose carriers hold it back, so the barriers are less sure. The edges are read just behind the relaxed atoms.", "The joined cell has rearranged, moving an atom of O in SrUO₄ by 1.2 Å, and another search could end elsewhere."]}, "run_times": ["structure search with the learned potential PET-MAD and D3 (111 atoms): 202 s on 16 vCPUs (AMD EPYC).", "r²SCAN+rVV10 potentials and edges of a bulk crystal in our DFT code (6 atoms): 7 s on 16 vCPUs (Intel Xeon).", "HSE06 band edges of a bulk crystal in our DFT code (6 atoms): 26 s on 16 vCPUs (AMD EPYC).", "r²SCAN+rVV10 relaxation of a slab in our DFT code, 3 runs (72 to 111 atoms): 2,519 to 5,042 s each on 16 vCPUs (Intel Xeon).", "r²SCAN+rVV10 single point of a slab in our DFT code (111 atoms): 1,438 s on 60 vCPUs (Intel Xeon).", "r²SCAN+rVV10 single point of a slab in our DFT code (72 atoms): 889 s on 16 vCPUs (Intel Xeon).", "r²SCAN+rVV10 relaxation of a slab in our DFT code (39 atoms): 68 s on 16 vCPUs (AMD EPYC).", "r²SCAN+rVV10 single point of a slab in our DFT code (39 atoms): 97 s on 16 vCPUs (Intel Xeon)."]}